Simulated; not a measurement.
{"title": "I dissolved in Ta₂N, between its sites and at its vacancies", "series": ["I in conducting nitrides, at vacancies", "I in conducting nitrides, between the sites", "Light impurities in Ta₂N, at N vacancies", "Light impurities in Ta₂N, at Ta vacancies", "Light impurities in Ta₂N, between the sites"], "method": "Plane-wave PAW DFT in VASP 6.6.1, in a neutral periodic cell of the ideal crystal, of fixed size, with no spin–orbit coupling. The supercells have no spin, though PBEsol tested the guest's main structures for a moment. The learned potentials PET-OMat-S 1.0 and PET-MAD-S 1.6 proposed structures and shaped the optimiser's steps, and give none of the values. r²SCAN relaxed them with quicker settings: a coarse 2×2×2 k-mesh, a smearing of 0.2 eV, a cutoff of 400 eV, and softer PAW datasets, some with fewer semicore shells. Those also gave the guest's force constants, by central differences with the host held still. Its final energies are single points at 500 eV, with the recommended or harder datasets, on a 5×5×5 mesh in the coarse mesh's density (Harris's energy), extrapolated from a smearing of 0.1 eV to none. For those each structure was given any symmetry that it had within 0.1 Å, and stretched to those datasets' lattice, which was relaxed at 800 eV. r²SCAN+rVV10, PBEsol and RPBE gave single points at those structures on the coarse mesh, stretched to each one's own lattice (for r²SCAN+rVV10 only to first order, by the pressure), and take r²SCAN's correction for the mesh and its force constants. Each relaxed its own gases and elements.", "search": "Each potential relaxed the guest from starts all over the crystal and within 2.8 Å of each vacancy, and shook the lowest forms. Forms with a neighbour of another element in the vacancy, and the guest at that neighbour's site, were also sought. r²SCAN screened the unlike low ones by single points, and relaxed the likeliest. A lower form can be missed, and the guest meets no other defect or guest. Twenty random cases were searched again, harder and from another seed but with the same potentials. They gave no lower interstitial, and one trap that was 0.04 eV lower. ", "definitions": "A solution energy is that of putting one guest atom in the crystal, in the lowest form found, and is positive where that costs energy. It's static unless it has the zero-point energies, of the guest and the gas alone. At a vacancy the guest may take the empty site or lie beside it, and the removed atom joins its own pure element (N₂ gas; body-centred cubic Ta), so those energies are lower in a crystal that is poor in that element, and the sites are not for one equilibrium. A binding energy is that gained when an interstitial guest meets a vacancy that is already there. A solubility is the guests per host atom in equilibrium with 1 bar of each named gas, for an ideal gas and guests that don't meet. Above about −2 it only says how far the guest's activity must fall for the solution to be dilute, and any compound that the guest forms with the host would cap it. Values at a temperature count the guest's own harmonic vibrations and its equivalent places, but not the host's vibrations, expansion, melting or changes of phase, which can be worth a decade or two. A relaxation volume is the defect's swelling of the crystal at a fixed shape: the rise in the cell's pressure times its volume, over the bulk modulus for an even scaling of the perfect crystal. A free crystal's can differ much where the crystal is anisotropic or its atoms shift under pressure, and a small one even in sign. The strain energy is roughly what the even swelling would release, and hasn't been taken off.", "known_errors": "We found no sound measurement for this sort of guest and host, so these values are unchecked. In tests, a still finer mesh moved solution and binding energies by up to 0.07 eV (6%) in eight cases, harder datasets at 600 eV by up to 0.04 eV (1%) in six, and a self-consistent density moved five solution energies by up to 0.03 eV (1%). Seventeen metals' vacancies were within 3% of a second program's. The fine mesh's own correction can be 0.6 eV (20 to 60%), so the other methods, which borrow it, aren't wholly independent. The cell's size wasn't tested. Relaxation volumes come from the coarse mesh, and were up to 12% off for five interstitials, and probably about 20% for copper's vacancy, though one doubtful test gave 50%.", "doubts": ["Some of these results are doubtful; see the notes after them."], "host": {"name": "Ta₂N", "structure": "ε-Fe₂N type, a hexagonal metal with half its octahedral holes filled", "space_group": "P-31m (162)", "r²SCAN lattice constants, Å": [5.297, 5.297, 4.936], "r²SCAN bulk modulus, under a uniform stretch with no relaxation, GPa": 302, "supercell": "108 sites, about 12 Å or more from their images", "formation energy, eV per atom": {"r²SCAN": -1.01, "r²SCAN+rVV10": -1.06, "PBEsol": -1.05, "RPBE": -0.78}, "r²SCAN mean Bader charges, e": {"Ta": 0.9, "N": -1.81}}, "forms": {"as an interstitial": {"solution energy, eV": {"from I₂ gas": {"static": {"r²SCAN": 10.62, "r²SCAN+rVV10": 10.42, "PBEsol": 10.07, "RPBE": 10.58}, "with zero-point energies": {"r²SCAN": 10.66, "r²SCAN+rVV10": 10.45, "PBEsol": 10.11, "RPBE": 10.61}}, "from HI, leaving H₂": {"static": {"r²SCAN": 10.7, "r²SCAN+rVV10": 10.49, "PBEsol": 10.16, "RPBE": 10.62}, "with zero-point energies": {"r²SCAN": 10.73, "r²SCAN+rVV10": 10.52, "PBEsol": 10.19, "RPBE": 10.65}}}, "agreement": "r²SCAN, r²SCAN+rVV10, PBEsol and RPBE put the static solution energy from I₂ gas from 10.07 to 10.62 eV, a spread of 5% of r²SCAN's value.", "log₁₀ of the solubility in this form": {"under I₂": {"100 °C": {"r²SCAN": -149.1, "r²SCAN+rVV10": -146.4, "PBEsol": -141.7, "RPBE": -148.5}, "400 °C": {"r²SCAN": -85.0, "r²SCAN+rVV10": -83.5, "PBEsol": -80.9, "RPBE": -84.6}, "800 °C": {"r²SCAN": -55.2, "r²SCAN+rVV10": -54.2, "PBEsol": -52.6, "RPBE": -55.0}}, "under HI and H₂": {"100 °C": {"r²SCAN": -150.8, "r²SCAN+rVV10": -148.0, "PBEsol": -143.5, "RPBE": -149.7}, "400 °C": {"r²SCAN": -86.1, "r²SCAN+rVV10": -84.5, "PBEsol": -82.1, "RPBE": -85.5}, "800 °C": {"r²SCAN": -56.0, "r²SCAN+rVV10": -55.0, "PBEsol": -53.5, "RPBE": -55.7}}}, "r²SCAN's lowest form": {"form": "The guest lies 0.91 Å from the nearest site, which is one of N. Sites with no atom of their own within 0.7 Å: N (0.9 Å from the guest), Ta (1.4 Å from the guest). An atom of Ta (2.4 Å from the guest) lies off the sites, or shares one. An atom of N (2.9 Å from the guest) lies off the sites, or shares one.", "guest's nearest atoms' distances, Å": {"Ta": [2.44, 2.52, 2.54, 2.64, 2.75, 3.01, 3.02], "N": [2.86, 2.89, 2.95, 3.1]}, "guest's Bader charge, e": -0.81, "guest's Bader volume, Å³": 20.6, "quanta of the guest's vibrations, meV": [19, 26, 36], "relaxation volume, Å³": 26.9, "strain energy of the fixed cell, eV": 0.48, "atoms around the guest (x y z from it, Å)": "Ta -1.67 -1.00 -1.47; Ta 2.15 0.94 -0.93; Ta 1.47 -0.74 1.93; Ta -1.90 0.83 1.63; Ta -0.85 2.43 -0.96; N 0.07 0.84 2.74; N -2.78 -0.70 0.38; N 2.84 -0.71 0.29; Ta 1.81 -2.21 -0.94; Ta 0.91 2.42 1.57; N 0.00 -2.21 -2.18; Ta -1.76 -2.20 1.60"}, "other low forms": [{"static energy over that form, eV": {"r²SCAN": 0.17, "r²SCAN+rVV10": 0.2, "PBEsol": 0.14, "RPBE": 0.13}, "in r²SCAN": {"form": "The guest is on a site of N, 0.63 Å from its centre. Sites with no atom of their own within 0.7 Å: Ta (1.9 Å from the guest), Ta (1.9 Å from the guest), Ta (1.9 Å from the guest). An atom of Ta (2.5 Å from the guest) lies off the sites, or shares one. An atom of Ta (2.5 Å from the guest) lies off the sites, or shares one. An atom of Ta (2.5 Å from the guest) lies off the sites, or shares one. An atom of N (3.1 Å from the guest) lies off the sites, or shares one.", "guest's nearest atoms' distances, Å": {"Ta": [2.52, 2.52, 2.52, 2.67, 2.67, 2.67], "N": [3.06, 3.24, 3.24, 3.24]}, "guest's Bader charge, e": -0.87, "guest's Bader volume, Å³": 21.2, "quanta of the guest's vibrations, meV": [23, 29, 29], "relaxation volume, Å³": 28.8, "strain energy of the fixed cell, eV": 0.54, "atoms around the guest (x y z from it, Å)": "Ta 2.33 -0.31 -0.92; Ta -0.89 2.17 -0.92; Ta -1.43 -1.86 -0.92; Ta 0.86 1.64 1.93; Ta 0.99 -1.57 1.93; Ta -1.85 -0.08 1.93; N 0.00 0.00 3.06; N -2.77 -1.54 0.69; N 2.72 -1.62 0.69; N 0.05 3.17 0.69"}}]}, "at the N vacancy": {"site": "N has 2 kinds of site, and its lowest vacancy found is on the Wyckoff site 2d with or without the guest.", "lone vacancy's formation energy, eV": {"r²SCAN": 3.34, "r²SCAN+rVV10": 3.51, "PBEsol": 3.45, "RPBE": 2.59}, "solution energy, with the making of the vacancy, eV": {"from I₂ gas": {"static": {"r²SCAN": 11.73, "r²SCAN+rVV10": 11.71, "PBEsol": 11.38, "RPBE": 11.08}, "with zero-point energies": {"r²SCAN": 11.76, "r²SCAN+rVV10": 11.74, "PBEsol": 11.41, "RPBE": 11.11}}, "from HI, leaving H₂": {"static": {"r²SCAN": 11.81, "r²SCAN+rVV10": 11.78, "PBEsol": 11.46, "RPBE": 11.12}, "with zero-point energies": {"r²SCAN": 11.84, "r²SCAN+rVV10": 11.81, "PBEsol": 11.49, "RPBE": 11.15}}}, "binding energy, eV": {"static": {"r²SCAN": 2.24, "r²SCAN+rVV10": 2.22, "PBEsol": 2.15, "RPBE": 2.09}, "with zero-point energies": {"r²SCAN": 2.24, "r²SCAN+rVV10": 2.22, "PBEsol": 2.15, "RPBE": 2.09}}, "agreement": "r²SCAN, r²SCAN+rVV10, PBEsol and RPBE put the static binding energy from 2.09 to 2.24 eV, a spread of 7% of r²SCAN's value.", "log₁₀ of the vacancies per host atom that would trap half of the guests": {"100 °C": {"r²SCAN": -30.6, "r²SCAN+rVV10": -30.4, "PBEsol": -29.4, "RPBE": -28.5}, "400 °C": {"r²SCAN": -17.1, "r²SCAN+rVV10": -17.0, "PBEsol": -16.4, "RPBE": -16.0}, "800 °C": {"r²SCAN": -10.8, "r²SCAN+rVV10": -10.8, "PBEsol": -10.4, "RPBE": -10.1}}, "in r²SCAN": {"form": "The guest is on a site of N, 0.66 Å from its centre. Sites with no atom of their own within 0.7 Å: Ta (1.8 Å from the guest), Ta (1.8 Å from the guest). An atom of Ta (2.5 Å from the guest) lies off the sites, or shares one. An atom of Ta (2.5 Å from the guest) lies off the sites, or shares one.", "guest's nearest atoms' distances, Å": {"Ta": [2.51, 2.51, 2.56, 2.56, 2.76, 2.76, 3.22, 3.22], "N": [2.95, 2.95]}, "guest's Bader charge, e": -0.91, "guest's Bader volume, Å³": 21.4, "quanta of the guest's vibrations, meV": [20, 25, 33], "relaxation volume, Å³": 25.2, "strain energy of the fixed cell, eV": 0.42, "atoms around the guest (x y z from it, Å)": "Ta 0.16 1.88 1.67; Ta 1.71 -0.80 -1.67; Ta -1.64 1.45 -1.31; Ta 0.43 -2.15 1.31; Ta -2.42 -0.36 1.28; Ta -1.52 -1.92 -1.28; N -0.64 2.88 -0.06; N 2.17 -1.99 0.06; Ta 2.94 -0.34 1.26; Ta 1.18 2.71 -1.26; N 2.07 1.16 -2.49; N 2.04 1.21 2.49"}}, "at the Ta vacancy": {"lone vacancy's formation energy, eV": {"r²SCAN": 2.47, "r²SCAN+rVV10": 2.65, "PBEsol": 2.73, "RPBE": 2.2}, "solution energy, with the making of the vacancy, eV": {"from I₂ gas": {"static": {"r²SCAN": 5.99, "r²SCAN+rVV10": 5.78, "PBEsol": 5.43, "RPBE": 5.91}, "with zero-point energies": {"r²SCAN": 6.01, "r²SCAN+rVV10": 5.81, "PBEsol": 5.46, "RPBE": 5.93}}, "from HI, leaving H₂": {"static": {"r²SCAN": 6.06, "r²SCAN+rVV10": 5.85, "PBEsol": 5.52, "RPBE": 5.95}, "with zero-point energies": {"r²SCAN": 6.09, "r²SCAN+rVV10": 5.87, "PBEsol": 5.54, "RPBE": 5.97}}}, "binding energy, eV": {"static": {"r²SCAN": 7.1, "r²SCAN+rVV10": 7.29, "PBEsol": 7.37, "RPBE": 6.87}, "with zero-point energies": {"r²SCAN": 7.11, "r²SCAN+rVV10": 7.3, "PBEsol": 7.38, "RPBE": 6.88}}, "agreement": "r²SCAN, r²SCAN+rVV10, PBEsol and RPBE put the static binding energy from 6.87 to 7.37 eV, a spread of 7% of r²SCAN's value.", "log₁₀ of the vacancies per host atom that would trap half of the guests": {"100 °C": {"r²SCAN": -96.4, "r²SCAN+rVV10": -98.9, "PBEsol": -100.0, "RPBE": -93.3}, "400 °C": {"r²SCAN": -53.6, "r²SCAN+rVV10": -55.0, "PBEsol": -55.6, "RPBE": -51.9}, "800 °C": {"r²SCAN": -33.8, "r²SCAN+rVV10": -34.7, "PBEsol": -35.0, "RPBE": -32.7}}, "in r²SCAN": {"form": "The guest lies 0.75 Å from the nearest site, which is one of Ta. Sites with no atom of their own within 0.7 Å: Ta (0.8 Å from the guest), N (1.4 Å from the guest). An atom of N (2.8 Å from the guest) lies off the sites, or shares one.", "guest's nearest atoms' distances, Å": {"Ta": [2.62, 2.72, 2.74, 2.76, 3.03, 3.15, 3.28, 3.3, 3.36], "N": [2.67, 2.72, 2.82, 3.27]}, "guest's Bader charge, e": -0.65, "guest's Bader volume, Å³": 21.9, "quanta of the guest's vibrations, meV": [18, 21, 26], "relaxation volume, Å³": 9.4, "strain energy of the fixed cell, eV": 0.06, "atoms around the guest (x y z from it, Å)": "Ta 2.15 1.47 0.33; N -1.63 -1.81 -1.09; Ta 0.34 1.49 -2.25; N -1.59 1.45 1.67; Ta 2.12 -1.70 0.39; Ta 0.20 -1.69 -2.17; N -1.54 -1.74 1.60; Ta -0.65 2.93 0.42; Ta 0.21 1.39 2.82; N 1.11 2.95 -0.86; Ta -2.42 -0.19 -2.20; Ta -0.69 -3.21 0.29; Ta 0.20 -1.71 2.88"}}}, "notes_on_the_results": {"doubts": ["This crystal has empty places, and in the lowest interstitial at least one of its atoms has left its own site, which may take a high barrier. By the quicker settings, the guest in the undisturbed crystal lies about 1.0 eV higher, and would have a higher solution energy, a stronger binding to vacancies and perhaps a lower barrier, by up to that much.", "The fixed cell holds 0.48 eV of strain with the lowest interstitial, and in a larger one its energy would probably be lower by half of that or more.", "The fixed cell holds 0.42 eV of strain with the guest at the N vacancy, and in a larger one its energy would probably be lower by half of that or more."]}, "run_times": ["a perfect crystal, relaxed in r²SCAN in VASP, 3 runs (1 to 9 atoms): 60 to 1,404 s each on 32 vCPUs (AMD EPYC, Intel Xeon).", "a perfect crystal, relaxed in PBEsol in VASP, 2 runs (1 to 9 atoms): 65 to 1,198 s each on 32 vCPUs (Intel Xeon).", "a perfect crystal, relaxed in RPBE in VASP, 2 runs (1 to 9 atoms): 53 to 1,016 s each on 32 vCPUs (AMD EPYC, Intel Xeon).", "a perfect crystal, relaxed in r²SCAN+rVV10 in VASP, 2 runs (1 to 9 atoms): 73 to 1,318 s each on 32 vCPUs (AMD EPYC).", "a reference gas, relaxed in r²SCAN in VASP, with its vibrations, 4 runs (2 atoms): 191 to 381 s each on 16 vCPUs (AMD EPYC, Intel Xeon).", "a reference gas, relaxed in PBEsol in VASP, with its vibrations, 4 runs (2 atoms): 65 to 195 s each on 16 vCPUs (AMD EPYC).", "a reference gas, relaxed in RPBE in VASP, with its vibrations, 4 runs (2 atoms): 65 to 185 s each on 16 vCPUs (AMD EPYC).", "a reference gas, relaxed in r²SCAN+rVV10 in VASP, with its vibrations, 4 runs (2 atoms): 435 to 1,448 s each on 16 vCPUs (AMD EPYC, Intel Xeon).", "single points in r²SCAN and r²SCAN+rVV10 in VASP, with Bader charges by critic2, and r²SCAN's levels on the fine mesh, 13 runs (107 to 109 atoms): 2,813 to 9,366 s each on 32 vCPUs (AMD EPYC).", "a PBEsol single point in VASP, on the coarse mesh, 13 runs (107 to 109 atoms): 565 to 1,341 s each on 16 vCPUs (AMD EPYC, Intel Xeon).", "a RPBE single point in VASP, on the coarse mesh, 13 runs (107 to 109 atoms): 640 to 1,140 s each on 16 vCPUs (AMD EPYC, Intel Xeon).", "a search for forms and paths with the learned potential PET-OMat-S 1.0, which only proposes structures (109 atoms): 2,657 s on 8 vCPUs (Intel Xeon).", "a search for forms and paths with the learned potential PET-MAD-S 1.6, which only proposes structures (109 atoms): 1,833 s on 8 vCPUs (Intel Xeon).", "the choice of the next runs, with any further paths from the learned potential PET-OMat-S 1.0, 11 runs: 2 to 55 s each on 4 vCPUs (AMD EPYC, Intel Xeon).", "a r²SCAN single point in VASP, to screen a proposed structure, 101 runs (107 to 109 atoms): 441 to 2,222 s each on 16 vCPUs (AMD EPYC, Intel Xeon).", "a r²SCAN relaxation in VASP, with the guest's force constants, 5 runs (108 to 109 atoms): 1,599 to 4,523 s each on 32 vCPUs (AMD EPYC, Intel Xeon).", "a r²SCAN search for a saddle in VASP, with the guest's force constants and a descent to its ends, 9 runs (109 atoms): 2,014 to 9,088 s each on 32 vCPUs (AMD EPYC, Intel Xeon).", "a r²SCAN search for a saddle in VASP, from an elastic band, with the guest's force constants and a descent to its ends, 3 runs (109 atoms): 8,655 to 17,309 s each on 32 vCPUs (AMD EPYC).", "PBEsol single points in VASP, with and without spin, 4 runs (108 to 109 atoms): 1,211 to 1,625 s each on 16 vCPUs (AMD EPYC, Intel Xeon).", "a search for single sites' forms with the learned potential PET-MAD-S 1.6, which only proposes structures, 2 runs (107 atoms): 471 to 826 s each on 4 vCPUs (AMD EPYC).", "a search for single sites' forms with the learned potential PET-OMat-S 1.0, which only proposes structures, 2 runs (107 atoms): 535 to 599 s each on 4 vCPUs (AMD EPYC).", "a r²SCAN relaxation in VASP, 3 runs (107 atoms): 911 to 1,041 s each on 32 vCPUs (AMD EPYC).", "a search for the guest's forms at a vacancy with the learned potential PET-OMat-S 1.0, which only proposes structures, 4 runs (108 atoms): 200 to 332 s each on 8 vCPUs (AMD EPYC, Intel Xeon).", "a search for the guest's forms at a vacancy with the learned potential PET-MAD-S 1.6, which only proposes structures, 2 runs (108 atoms): 160 to 397 s each on 8 vCPUs (Intel Xeon)."]}